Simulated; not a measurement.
{"formula": "Ba3Al10GeO20", "space_group": "C2/m", "property": "surface energy and band edges", "of": {"face": "(0 1 0)", "terminations": ["half a plane of O, with Al3O2 at 0.24 Å beneath it as cut", "half a plane of O, with Ba3GeO4 at 1.35 Å beneath it as cut"]}, "method": {"name": "r²SCAN on a slab", "program": "dft"}, "notes": ["The cut leaves half of one plane on each side, and a face that ends in a whole plane can have very different values.", "The cut breaks 12.2 Ba–O (2.76 to 3.16 Å), 8.1 Al–O (1.75 to 1.98 Å) and 1.4 Ge–O (1.91 Å) bonds per nm², for the two new faces together.", "The slab's two sides differ, so its energy and stress are their means, and any pair of numbers is in the order of the terminations.", "The slab is bare and stoichiometric. A learned potential (PET-OMat) chose its cut.", "The remaining notes are on the crystal's structure and ground state.", "The gap in r²SCAN is typically 20 to 30% too narrow, by our tests."], "caution": "Some of these results are doubtful; see the notes after them.", "structure": {"cell": {"a": 15.6, "b": 11.344, "c": 4.956, "beta": 107.66}, "sites": [["Ba", "2a", 0, 0, 0], ["Ba", "4i", 0.2785, 0, 0.2527], ["Al", "4h", 0, 0.366, 0.5], ["Al", "8j", 0.1359, 0.2888, 0.1656], ["Al", "8j", 0.1466, 0.14, 0.6609], ["Ge", "2b", 0, 0.5, 0], ["O", "4i", 0.1056, 0, 0.5364], ["O", "4i", 0.4376, 0, 0.6157], ["O", "8j", 0.0693, 0.3809, 0.8922], ["O", "8j", 0.0855, 0.2569, 0.4387], ["O", "8j", 0.138, 0.1526, 0.0039], ["O", "8j", 0.2392, 0.3572, 0.3091]], "relaxed_in": "r²SCAN", "starting_structure": "a guess, made by putting other elements into another crystal's structure, and relaxing or resizing it with learned potentials", "slab": {"atoms": 102, "thickness_A": 17.0, "surface_cell": {"a": 4.96, "b": 14.87, "gamma": 90.9}}}, "values": {"mean_surface_energy_J_per_m2": null, "ionisation_energy_eV": null, "electron_affinity_eV": null}, "ground_state": {"method": "r²SCAN", "program": "dft", "energy_above_hull_meV_per_atom": 0, "magnetic_order": "none"}, "notes_on_the_results": {"notes": ["As cut, the slab has an electric field inside, from a polar cut or from charge that passes between its sides, and it wasn't relaxed. Another termination of this face needn't have one. Such a field tilts a slab's levels, and makes its energy depend on its thickness. So its figures are unreliable, and none is given as a value."], "on_the_method": {"known_error": "None applies, since it gives no value."}}, "run_times": {"this_property": ["The learned potential PET-OMat, first guess at the structure, which DFT may not use (34 atoms): 14 s on 4 vCPUs (AMD EPYC).", "The learned potential PET-OMat, screening and relaxations of candidate slabs, 5 runs: from 96 s (at most 128 atoms, 1 face) to 13 min (at most 128 atoms, 13 faces) on 16 vCPUs (AMD EPYC), summing to 26 min.", "r²SCAN single point, 24 runs: from 8 s (34 atoms, 45 k-points) to 6.1 min (170 atoms, 36 k-points, cell with vacuum) on 16 vCPUs (AMD EPYC), summing to 37 min.", "r²SCAN relaxation in a fixed cell, 4 runs (8 k-points, cell with vacuum): from 34 s (68 atoms, 6 steps) to 61 s (68 atoms, 8 steps) on 16 vCPUs (AMD EPYC), summing to 3.5 min.", "r²SCAN single point with band energies, 2 runs (102 atoms, 10 k-points, cell with vacuum): 75 s (bands at 18 k-points) and 97 s (bands at 22 k-points) on 16 vCPUs (AMD EPYC).", "r²SCAN single point with band energies (34 atoms, 18 k-points, bands at 1 k-point): 13 s on 4 vCPUs (AMD EPYC).", "HSE06 single point with band energies (34 atoms, 18 k-points, bands at 1 k-point): 19 s on 16 vCPUs (AMD EPYC).", "HSE06 single point, 2 runs (68 atoms, cell with vacuum): 43 s (3 k-points) and 84 s (6 k-points) on 16 vCPUs (AMD EPYC).", "Together these used 19 vCPU-hours.", "These runs were for 7 cuts of its faces together."]}}